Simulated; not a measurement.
{"formula": "Ca2ZrIr3", "space_group": "P6_3/mmc", "property": "Bader charges", "method": {"name": "r²SCAN, with Bader's analysis of the density", "program": "our DFT code", "known_error": "In our tests on over 100 crystals, our DFT code's and VASP's mean charges of an element differed by 0.01 e in the median, and by about 0.3 e at most, in perchlorates, where our DFT code's match a calculation with all the electrons."}, "notes": ["A Bader charge is not an oxidation state: in a salt it's usually smaller, and in an alloy it also counts how the atoms share the space.", "Our own script averages the atoms' charges, and gives any maximum of the density on a bond between two like atoms of a non-metal or metalloid to those atoms.", "Electrons between the atoms, as in an electride, count as an atom's unless the density has a maximum there.", "The values leave out spin–orbit coupling."], "structure": {"cell": {"a": 5.716, "c": 8.215}, "sites": [["Ca", "4f", "1/3", "2/3", 0.0702], ["Zr", "2a", 0, 0, 0], ["Ir", "6h", 0.8232, 0.6464, 0.25]], "relaxed_in": "r²SCAN", "starting_structure": "a guess, made by putting other elements into another crystal's structure, and relaxing or resizing it with learned potentials"}, "values": {"mean_charges_e": {"Ca": 1.33, "Zr": 1.48, "Ir": -1.38}, "mean_basin_volumes_Å3": {"Ca": 12.8, "Zr": 14.4, "Ir": 25.4}}, "ground_state": {"method": "r²SCAN", "program": "our DFT code", "energy_above_hull_meV_per_atom": 0, "magnetic_order": "none"}, "run_times": {"this_property": ["Our DFT code, r²SCAN single point with Bader charges (12 atoms, 486 k-points): 26 s on 4 vCPUs (AMD EPYC)."]}}